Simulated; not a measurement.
{"reaction": "RhCl3 + H2S → RhH(SH)Cl3", "what": "Oxidative addition in the gas: the metal inserts into the S–H bond of H2S.", "about": "One reaction of two uncharged molecules in the gas. The first is a precursor for atomic layer or chemical vapour deposition, a fragment of one or the product of its earlier exchanges, and the other a co-reactant, etchant, by-product or radical that it may meet. Such reactions run where doses overlap, and are only analogues of those on a surface. The reaction was listed by rule, so the same pair may react faster in another way, and its molecules may never have been made. Each is taken as a monomer, though some, such as BH3 and many of Al's, dimerise. Formulas show which atoms are joined, and no multiple bonds.", "method": {"program": "PySCF 2.15.1, in Gaussian basis sets with density fitting. Elements beyond Kr have scalar-relativistic core potentials, and lighter ones no relativity.", "search": "The learned potential OrbMol-v2 searched each molecule's shapes, conformers and spins. It sought the path from random guesses with the bonds half made, and by drawing the free molecules together, and followed each saddle down on both sides. Isomers of one complex are taken to interconvert freely.", "structures": "The lowest few forms of each molecule and the lowest path's saddles were relaxed in ωB97X-D3(BJ), in def2-TZVP with def2-SVP on C and H. So were that path's intermediates, and the reactants' complex and the deepest one where the potential binds them by over 34 kJ/mol, in one whole spin. That functional also gave the harmonic vibrations (by finite differences), the dipoles, the Mayer bond orders and the Hirshfeld charges, whose free atoms are spherical, spin-restricted Hartree–Fock ones.", "energies": "Single points on those structures in def2-TZVPD, with no counterpoise correction. ωB97M-V is the main method, and each molecule has the spin that is lowest in it. Open shells are unrestricted, and so is a singlet saddle, pair's complex or molecule with a partly filled d shell, where ωB97X-D3(BJ) finds that lower. Those states were tested for stability only in that functional, from which the others start. The d⁰ molecules of Cr, Ru and Os were tested too, unless a doubt says otherwise, but are taken as open shells only where all four functionals prefer that by 8 kJ/mol or more, since exact exchange favours it. Other singlet molecules are restricted and untested. r²SCAN has no exact exchange, and usually puts barriers too low. Spin–orbit coupling is left out, but for the levels of free O, OH and halogen atoms, which are from separate first-order PBE0 runs in our DFT code.", "CCSD(T)": "On restricted Hartree–Fock orbitals with a frozen core, in def2-TZVPP, plus MP2's change on going to def2-QZVPP. It isn't extrapolated to a complete basis. Transition metals' outer s and p shells, and the d shells of Ga to Br and In to I, are correlated in these valence bases with no counterpoise correction, which overbinds their saddles and complexes (by up to 26 kJ/mol, or 39%, in a few tests in MP2).", "thermal_terms": "Ideal gases at 1 bar, of rigid rotors with unscaled harmonic vibrations, each in one conformer. The entropy of modes under about 100 cm⁻¹ is damped by Grimme's formula. All the methods share these terms.", "rates": "Transition-state theory from the free reactants over each saddle, with Eckart's tunnelling. That is in series with their meeting, as hard spheres 5 Å across, and with the products' parting, by detailed balance with such a meeting (or for a single product, with its falling apart at kT/h). They're forward rates, in the limit of high pressure, with any complex in a steady state. An error of 10 kJ/mol changes one eightfold at 300 °C. The shared entropies' error can be tenfold too, and isn't in the spread."}, "known_errors": ["Against measurements on small molecules, ωB97M-V missed three of our five marks. Its reaction enthalpies are off by 7 kJ/mol on average (8%) in 27 cases with no transition metal, which passed, and by 20 (24%) in 14 with one, which missed. Its 16 rates of abstraction are off threefold on average, which passed. Its 12 other rates are off twentyfold, and their changes between like cases by 106%, which missed. The worst are its only two of transition metals: Ti(NMe2)4 with NH3 is ten million times too slow, for no known reason, and Fe(CO)4 with H2, which changes spin, 20,000 times too fast. Its 20 activation energies are off by 7 kJ/mol (42%), which missed. In that order CCSD(T), which lacks that Ti case, is off by 6%, 16%, elevenfold, eightfold and 21%. Four more cases have no calculated rate. Nearly all the rates are of silanes and germanes, and none is of Mo, W, Ru, Rh or Ir, nor of an exchange between centres, a silylation, an addition to an oxo or a transfer of O.", "In 47 random cases with a rate, most of them small, a separate search from other random starts gave one over ten times higher in 1 (2%), by 300,000 times, and over ten times lower in 2.", "DFT refines only the potential's lowest saddle for a stage, unless that fails. "], "molecules": {"RhCl3": {"spin": "singlet", "other_spins_over_it_kJ_mol": {"triplet": {"ωB97M-V": 8.6, "PW6B95-D3(BJ)": -3.1, "PBE0-D3(BJ)": -10.5, "r²SCAN-D4": -22.6}, "quintet": {"ωB97M-V": 30.4, "PW6B95-D3(BJ)": 22.2, "PBE0-D3(BJ)": 11.1, "r²SCAN-D4": -10.9}}, "charges_e": ["Rh +0.47"], "dipole_D": 2.44, "symmetry_number": 3}, "H2S": {"spin": "singlet", "reacting_bonds": ["S–H 1.34 Å, order 0.99"], "charges_e": ["S -0.13"], "dipole_D": 1.16, "symmetry_number": 2}, "RhH(SH)Cl3": {"spin": "triplet", "other_spins_over_it_kJ_mol": {"singlet, as one determinant that mixes spins (⟨S²⟩ is 0.98 in ωB97M-V), so the pure spin's gap can be twice this": {"ωB97M-V": 4.5, "PW6B95-D3(BJ)": 4.2, "PBE0-D3(BJ)": 4.5, "r²SCAN-D4": 3.3}}, "reacting_bonds": ["Rh–S 2.31 Å, order 0.74", "Rh–H 1.48 Å, order 0.92"], "charges_e": ["Rh +0.39"], "dipole_D": 3.61, "symmetry_number": 1}}, "the_parted_bond_in_the_product": "S–H 2.69 Å, order 0.00", "reaction_enthalpy_at_298_K_kJ_mol": {"ωB97M-V": 19.3, "PW6B95-D3(BJ)": -3.6, "PBE0-D3(BJ)": -20.8, "r²SCAN-D4": -46.7, "CCSD(T)": 0.6, "range": "66.0 kJ/mol, 363% of their mean size", "signs": "differ"}, "of_which_zero_point_kJ_mol": 6.9, "reaction_entropy_at_298_K_J_mol_K": -137.2, "ωB97M-V_reaction_free_energy_at_1_bar_kJ_mol": {"100 °C": 70.4, "200 °C": 83.8, "300 °C": 96.8, "400 °C": 109.5}, "paths": [{"whole_spin": "singlet", "tries": 216, "path": "The lowest found. A lower one may exist.", "another_search": "Those tries were in two searches, of which the other found no path.", "stages": [{"saddle_between": "the reactants' complex and the product, by descents in DFT", "imaginary_mode_cm-1": "114i", "enthalpy_over_the_free_reactants_at_298_K_kJ_mol": {"ωB97M-V": 65.5, "PW6B95-D3(BJ)": 38.0, "PBE0-D3(BJ)": 23.6, "r²SCAN-D4": -20.3, "CCSD(T)": 14.1, "range": "85.8 kJ/mol, 266% of their mean size", "signs": "differ"}, "of_which_zero_point_kJ_mol": 6.6, "entropy_at_298_K_J_mol_K": -161.3, "parting": ["S–H 2.44 Å, order 0.08"], "forming": ["Rh–S 2.12 Å, order 1.33", "Rh–H 1.51 Å, order 0.81"], "other_bonds_between_the_two": ["Cl–S 4.07 Å, order 0.15", "Cl–S 3.83 Å, order 0.14"], "charge_on_the_first_reactants_atoms_e": -0.15, "structure_Å": "Rh 0.00 0.00 0.00; Cl 1.42 0.17 -1.74; Cl 0.01 -2.26 -0.13; Cl -2.21 -0.23 0.22; S 1.12 1.49 1.00; H -0.55 1.19 -0.75; H 1.67 2.23 0.01"}], "lowest_complexes_found": [{"what": "the reactants' complex", "enthalpy_over_the_free_reactants_at_298_K_kJ_mol": {"ωB97M-V": -104.6, "PW6B95-D3(BJ)": -100.8, "PBE0-D3(BJ)": -110.6, "r²SCAN-D4": -110.0, "range": "9.8 kJ/mol, 9% of their mean size", "signs": "agree"}, "entropy_at_298_K_J_mol_K": -146.2, "parting": ["S–H 1.35 Å, order 0.94"], "forming": ["Rh–S 2.18 Å, order 0.97", "Rh–H 2.78 Å, order 0.00"], "charge_on_the_first_reactants_atoms_e": -0.4}]}, {"whole_spin": "triplet", "tries": 192, "path": "The lowest found. A lower one may exist.", "stages": [{"saddle_between": "the reactants' complex and the product, by descents in DFT", "imaginary_mode_cm-1": "768i", "enthalpy_over_the_free_reactants_at_298_K_kJ_mol": {"ωB97M-V": 31.6, "PW6B95-D3(BJ)": 2.9, "PBE0-D3(BJ)": -16.5, "r²SCAN-D4": -58.2, "CCSD(T)": 5.6, "range": "89.8 kJ/mol, 391% of their mean size", "signs": "differ"}, "of_which_zero_point_kJ_mol": 2.2, "entropy_at_298_K_J_mol_K": -140.9, "parting": ["S–H 2.00 Å, order 0.20"], "forming": ["Rh–S 2.24 Å, order 0.99", "Rh–H 1.54 Å, order 0.74"], "other_bonds_between_the_two": ["Cl–S 4.42 Å, order 0.15"], "charge_on_the_first_reactants_atoms_e": -0.19, "spin_on_them": 1.52, "structure_Å": "Rh 0.00 0.00 0.00; Cl 1.10 1.35 -1.42; Cl -0.61 -1.82 1.17; Cl -2.00 0.34 -0.91; S 1.77 0.04 1.38; H 0.01 0.97 1.19; H 2.43 1.08 0.84"}]}], "rates": {"whole_spin": "triplet", "°C": [100, 200, 300, 400], "log10_rate_constant_cm3_per_molecule_and_s": {"ωB97M-V": [-18.0, -16.9, -16.2, -15.6], "PW6B95-D3(BJ)": [-14.0, -13.8, -13.6, -13.4], "PBE0-D3(BJ)": [-11.5, -11.8, -11.9, -12.0], "r²SCAN-D4": [-9.4, -9.4, -9.4, -9.6], "CCSD(T)": [-14.4, -14.1, -13.8, -13.6], "range": [8.6, 7.5, 6.8, 6.0]}, "ωB97M-V_log10_chance_per_collision": [-8.6, -7.6, -6.9, -6.3], "ωB97M-V_limited_at_300_°C_by": "a saddle", "ωB97M-V_tunnelling_factor_at_the_highest_saddle": [1.5, 1.3, 1.2, 1.1]}, "doubts": ["A single product has to lose its energy in collisions, so at a reactor's low pressure the rate can be far lower, or the product may fall apart in another way.", "Some of these results are doubtful; see the notes after them."], "notes_on_the_results": {"doubts": ["RhCl3 is lower as a triplet in PW6B95-D3(BJ) (3 kJ/mol) and PBE0-D3(BJ) (10 kJ/mol) and r²SCAN-D4 (23 kJ/mol), but every method's values are for the singlet.", "RhCl3 is lower as a quintet in r²SCAN-D4 (11 kJ/mol), but every method's values are for the singlet.", "In ωB97X-D3(BJ) RhH(SH)Cl3 has a singlet form at least 125 kJ/mol lower, in which a new H–S bond has formed and a ligand has left the Rh, so it may not last.", "CCSD(T) is unsure for the triplet saddle, whose T1 diagnostic is 0.055.", "The rate is the triplet path's, which the reactants in their lowest spins can reach only by a change of spin. That crossing wasn't calculated, and can make it far slower.", "The singlet path, which the reactants enter with no crossing, gives a log10 rate constant of -20.3 at 300 °C in ωB97M-V, which is what would remain if they never crossed on the way in."]}, "run_times": ["search over shapes, conformers and spins, with the learned potential OrbMol-v2, 3 runs (3 to 7 atoms): 6 to 46 s each on 4 vCPUs (AMD EPYC, Intel Xeon).", "ωB97X-D3(BJ) relaxations and vibrations, and single points in four functionals, in PySCF, 2 runs (4 to 7 atoms): 2,170 to 6,750 s each on 16 vCPUs (AMD EPYC, Intel Xeon).", "ωB97X-D3(BJ) relaxations and vibrations, and single points in four functionals, in PySCF (3 atoms): 7 s on 4 vCPUs (Intel Xeon).", "search for a reaction's path, with the learned potential OrbMol-v2, 4 runs (7 atoms): 167 to 238 s each on 16 vCPUs (AMD EPYC).", "ωB97X-D3(BJ) relaxation of a complex, its vibrations, and single points in four functionals, in PySCF, 2 runs (7 atoms): 236 to 483 s each on 8 vCPUs (AMD EPYC, Intel Xeon).", "ωB97X-D3(BJ) saddle search and vibrations, and single points in four functionals, in PySCF, 2 runs (7 atoms): 1,690 to 4,273 s each on 8 vCPUs (AMD EPYC).", "CCSD(T) in a triple-zeta basis, and MP2 in that and a quadruple-zeta one, in PySCF, 2 runs (4 to 7 atoms): 411 to 1,425 s each on 8 vCPUs (AMD EPYC, Intel Xeon).", "CCSD(T) in a triple-zeta basis, and MP2 in that and a quadruple-zeta one, in PySCF, 2 runs (7 atoms): 5,080 to 5,236 s each on 16 vCPUs (AMD EPYC).", "CCSD(T) in a triple-zeta basis, and MP2 in that and a quadruple-zeta one, in PySCF (3 atoms): 4 s on 4 vCPUs (AMD EPYC)."]}